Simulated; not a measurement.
{"material": "P6₃mc InN(10-10) on I4₁/amd TiO₂(112)", "family": "junctions of semiconductors and insulators", "design": {"substrate": "TiO2 I4_1/amd", "film": "InN", "fit": 1}, "method": "One abrupt interface between two stoichiometric slabs in vacuum, at 0 K, with the film strained to the substrate. Indices are on the axes of each space group's standard setting. Each crystal was relaxed beforehand in r²SCAN+rVV10 in VASP. The learned potential PET-MAD ranked its faces and endings, and with D3 chose the arrangement, and but for magnetic metals and some other magnets set the film's thinning and inner displacements and each slab's far face, which DFT holds as they are. r²SCAN+rVV10 in our DFT code (PAW, 480 eV, dipole correction) relaxed up to 6 Å on each side of the interface, and the same atoms of each slab alone, for up to three pairs of endings. The values are those of the pair with the highest work of separation less the cost of its two cuts, which is the potential's less what the bare slabs gain in DFT. Band edges are those of the unstrained bulk crystals in HSE06, plus any spin–orbit shift from r²SCAN in VASP, lined up by the atoms' potentials in each slab's middle, and followed to the interface along any field there.", "check_against_measurements": {"summary": "The valence offsets were compared with published measurements on 103 pairs, whatever face was measured, and the conduction offsets on 40, many of them derived from measured gaps. They were 0.91 and 0.93 eV off (root mean square). Half of the valence offsets were within 0.38 eV, but 19 missed by over 1 eV, and the worst by 3.9 eV. Sorted afterwards, those with a face that is said to be made neutral by a partly filled plane, or with a warning of a field, did no better than predicting no change, and those with a gap of over 6 eV were about 1.2 eV off. The work and the dipole are unchecked. About a fifth of the library was added after this comparison: most of its magnets, ordered alloys and semimetals, every crystal of over 24 atoms, and those with Pr, Nd or a noble gas.", "properties": {"valence offset": {"bar": "missed, with a mean error in a change of 0.92 eV, against a bar of 0.35 and 1.76 for predicting no change", "least_change_taken_as_resolved": "0.95 eV"}, "conduction offset": {"bar": "missed, with a mean error in a change of 0.70 eV, against a bar of 0.35 and 1.42 for predicting no change", "least_change_taken_as_resolved": "0.95 eV"}}}, "known_limit": "Our DFT code often warns that a k-mesh, which is shifted off Γ, lacks the crystal's symmetry. For 107 bulk crystals with that warning, the HSE06 gaps were within 0.1 eV of VASP's. Its effect on the slabs is untested.", "warnings": ["Nothing tests how far the two crystals would react in time, or whether this interface could be grown. Other faces, endings or oxygen contents can give very different values."], "caution": "Some of these results are doubtful; see the notes after them.", "substrate": {"formula": "TiO2", "space_group": "I4_1/amd", "lattice_lengths_A": [3.785, 3.785, 9.516], "face": "(112)", "cells_in_the_ending": 1, "outer_planes_before_relaxing": "O₂, Ti₂ at 1.0 Å, O₂ at 1.9 Å, O₂ at 2.3 Å", "on_the_relaxed_bare_face": "each element's outermost atom lies at a depth of 0.0 Å for O and 1.0 Å for Ti", "hse06_gap_eV": 3.59, "r2scan_rvv10_gap_without_spin_orbit_coupling_eV": 2.48, "spin_orbit_coupling_included": false, "bare_ionisation_energy_eV": 8.77, "bare_electron_affinity_eV": 5.17}, "film": {"formula": "InN", "space_group": "P6_3mc", "lattice_lengths_A": [3.54, 3.54, 5.723], "face": "(10-10)", "cells_in_the_ending": 1, "outer_planes_before_relaxing": "InN, InN at 1.0 Å", "on_the_relaxed_bare_face": "each element's outermost atom lies at a depth of 0.0 Å for N and 0.2 Å for In", "note": "The lattice lengths are the unstrained crystal's, and the bare levels the strained film's.", "hse06_gap_eV": 0.68, "r2scan_rvv10_gap_without_spin_orbit_coupling_eV": 0.04, "spin_orbit_coupling_included": true, "bare_ionisation_energy_eV": 5.83, "bare_electron_affinity_eV": 5.14}, "fit": "3 cells of InN(10-10) on 2 of TiO₂(112), with [0001] along [11-1], in 58.5 Å² and 192 atoms; the film is strained by +0.8% and −4.6% in the plane and +1.7% along its normal", "values": {"valence_offset_eV": 2.12, "conduction_offset_eV": -0.79, "work_of_separation_J_per_m2": 0.98, "shortest_distance_across_A": 2.01, "interface_dipole_eV": -0.82, "alignment": "straddling (type I), with the lower conduction edge in InN and the higher valence edge in InN"}, "standard_errors": {}, "definitions": {"valence_offset_eV": "The film's valence edge less the substrate's.", "conduction_offset_eV": "The film's conduction edge less the substrate's.", "work_of_separation_J_per_m2": "The energy to part the interface into two relaxed slabs, with the film still strained.", "shortest_distance_across_A": "The shortest distance between an atom of the substrate and one of the film.", "interface_dipole_eV": "How far joining raises the film's levels against the substrate's, from where a common vacuum level puts them."}, "search": ["the learned potential PET-MAD, with D3's dispersion, relaxed 32 placings, and has a work of separation of 0.92 J/m² for this one", "TiO₂ ends, before relaxing and in one cell of its face, in O₂, Ti₂ at 1.0 Å, O₂ at 1.9 Å, O₂ at 2.3 Å", "InN ends, before relaxing and in one cell of its face, in InN, InN at 1.0 Å"], "other_endings": [], "bonding": "shortest distance across 2.01 Å (N–Ti, the film's atom first); contacts within 1.17 times their covalent radii and 0.7 Å of both atoms' shortest: N–Ti 3.4 per nm² at 2.01–2.08 Å, In–O 5.1 per nm² at 2.06–2.14 Å", "structure": {"cell_A": [[0.0, 5.459, 0.0], [-10.706, 0.0, 0.0], [0.0, 0.0, 56.0]], "symbols": "O O Ti Ti O O O O Ti Ti O O O O Ti Ti O O O O Ti Ti O O O O Ti Ti O O O O Ti Ti O O O O Ti Ti O O O O Ti Ti O O O O Ti Ti O O O O Ti Ti O O O O Ti Ti O O O O Ti Ti O O O O Ti Ti O O O O Ti Ti O O O O Ti Ti O O O O Ti Ti O O In N In N In N In N In N In N In N In N In N In N In N In N In N In N In N In N In N In N In N In N In N In N In N In N In N In N In N In N In N In N In N In N In N In N In N In N In N In N In N In N In N In N In N In N In N In N In N In N", "substrate_atoms": 96, "positions_from_the_learned_potential_A": [[-1.26, 4.95, 6.62], [-0.08, 2.22, 6.62], [-1.13, 1.0, 7.61], [-0.22, 3.73, 7.61], [-10.64, 0.15, 8.6], [-1.41, 2.88, 8.6], [-4.02, 3.52, 8.86], [-2.67, 0.79, 8.86], [-3.93, 5.18, 9.89], [-2.76, 2.45, 9.89], [-2.67, 4.19, 10.86], [-4.03, 1.46, 10.86], [-1.36, 2.12, 11.24], [-10.68, 4.85, 11.24], [-1.34, 3.83, 12.2], [-0.0, 1.1, 12.2], [-0.0, 2.83, 13.17], [-1.34, 0.1, 13.17], [-4.01, 0.79, 13.56], [-2.68, 3.52, 13.56], [-4.01, 2.52, 14.53], [-2.68, 5.25, 14.53], [-2.68, 1.52, 15.51], [-4.01, 4.25, 15.51], [-1.34, 4.94, 15.89], [-0.0, 2.21, 15.89], [-1.34, 1.21, 16.87], [0.0, 3.94, 16.87], [-0.0, 0.21, 17.84], [-1.34, 2.94, 17.84], [-4.01, 3.62, 18.23], [-2.68, 0.9, 18.23], [-4.01, 5.35, 19.2], [-2.68, 2.62, 19.2], [-2.73, 4.35, 20.2], [-4.0, 1.58, 20.2], [-1.44, 2.31, 20.59], [-0.11, 5.1, 20.45], [-1.38, 4.11, 21.51], [-0.01, 1.31, 21.44], [-10.63, 3.08, 22.21], [-1.16, 0.34, 22.59], [-3.9, 0.82, 23.2], [-2.55, 3.94, 22.98], [-3.77, 2.67, 23.57], [-2.35, 0.23, 24.07], [-2.09, 1.95, 24.58], [-4.46, 3.21, 25.01], [-6.62, 4.95, 6.62], [-5.43, 2.22, 6.62], [-6.48, 1.0, 7.61], [-5.57, 3.73, 7.61], [-5.29, 0.15, 8.6], [-6.76, 2.88, 8.6], [-9.37, 3.52, 8.86], [-8.03, 0.79, 8.86], [-9.29, 5.18, 9.89], [-8.11, 2.45, 9.89], [-8.02, 4.19, 10.86], [-9.38, 1.46, 10.86], [-6.72, 2.12, 11.24], [-5.33, 4.85, 11.24], [-6.69, 3.83, 12.2], [-5.35, 1.1, 12.2], [-5.35, 2.83, 13.17], [-6.69, 0.1, 13.17], [-9.37, 0.79, 13.56], [-8.03, 3.52, 13.56], [-9.37, 2.52, 14.53], [-8.03, 5.25, 14.53], [-8.03, 1.52, 15.51], [-9.37, 4.25, 15.51], [-6.69, 4.94, 15.89], [-5.35, 2.21, 15.89], [-6.69, 1.21, 16.87], [-5.35, 3.94, 16.87], [-5.35, 0.21, 17.84], [-6.69, 2.94, 17.84], [-9.37, 3.62, 18.23], [-8.03, 0.9, 18.23], [-9.37, 5.35, 19.2], [-8.03, 2.62, 19.2], [-8.11, 4.33, 20.31], [-9.39, 1.62, 20.11], [-6.76, 2.28, 20.58], [-5.42, 5.02, 20.5], [-6.65, 4.2, 21.64], [-5.47, 1.35, 21.47], [-5.27, 3.03, 22.4], [-6.57, 0.33, 22.53], [-9.34, 1.01, 22.8], [-7.93, 3.94, 23.35], [-9.33, 2.81, 23.52], [-8.86, 5.42, 24.45], [-8.95, 1.84, 25.05], [-10.22, 4.28, 24.39], [-1.99, 0.47, 49.1], [-1.99, 2.49, 49.38], [-0.21, 3.03, 48.38], [-0.21, 5.16, 48.3], [-3.78, 0.32, 46.19], [-3.78, 2.46, 46.25], [-1.99, 3.02, 45.21], [-1.99, 5.17, 45.2], [-1.99, 0.3, 43.13], [-1.99, 2.45, 43.13], [-0.21, 3.03, 42.08], [-0.21, 5.18, 42.08], [-3.78, 0.3, 40.01], [-3.78, 2.45, 40.01], [-1.99, 3.03, 38.96], [-1.99, 5.18, 38.96], [-1.99, 0.3, 36.89], [-1.99, 2.45, 36.89], [-0.21, 3.03, 35.84], [-0.21, 5.18, 35.84], [-3.78, 0.3, 33.77], [-3.78, 2.45, 33.77], [-1.99, 3.03, 32.72], [-1.99, 5.18, 32.72], [-1.96, 0.28, 30.62], [-1.96, 2.43, 30.68], [-0.25, 3.02, 29.57], [-0.22, 5.18, 29.45], [-3.76, 0.3, 27.45], [-3.7, 2.42, 27.64], [-2.07, 3.03, 26.42], [-2.05, 5.14, 26.08], [-5.56, 0.47, 49.1], [-5.56, 2.49, 49.38], [-3.77, 3.03, 48.38], [-3.78, 5.16, 48.3], [-7.35, 0.32, 46.19], [-7.34, 2.46, 46.25], [-5.56, 3.02, 45.21], [-5.56, 5.17, 45.2], [-5.56, 0.3, 43.13], [-5.56, 2.45, 43.13], [-3.78, 3.03, 42.08], [-3.78, 5.18, 42.08], [-7.34, 0.3, 40.01], [-7.34, 2.45, 40.01], [-5.56, 3.03, 38.96], [-5.56, 5.18, 38.96], [-5.56, 0.3, 36.89], [-5.56, 2.45, 36.89], [-3.78, 3.03, 35.84], [-3.78, 5.18, 35.84], [-7.34, 0.3, 33.77], [-7.34, 2.45, 33.77], [-5.56, 3.03, 32.72], [-5.56, 5.18, 32.72], [-5.52, 0.29, 30.64], [-5.53, 2.44, 30.68], [-3.73, 3.03, 29.66], [-3.73, 5.18, 29.58], [-7.3, 0.33, 27.65], [-7.32, 2.46, 27.69], [-5.54, 3.16, 26.78], [-5.6, 5.24, 26.66], [-9.13, 0.47, 49.1], [-9.13, 2.49, 49.38], [-7.34, 3.03, 48.38], [-7.35, 5.16, 48.3], [-0.21, 0.32, 46.19], [-0.21, 2.46, 46.25], [-9.13, 3.02, 45.21], [-9.13, 5.17, 45.2], [-9.13, 0.3, 43.13], [-9.13, 2.45, 43.13], [-7.34, 3.03, 42.08], [-7.34, 5.18, 42.08], [-0.21, 0.3, 40.01], [-0.21, 2.45, 40.01], [-9.13, 3.03, 38.96], [-9.13, 5.18, 38.96], [-9.13, 0.3, 36.89], [-9.13, 2.45, 36.89], [-7.34, 3.03, 35.84], [-7.34, 5.18, 35.84], [-0.21, 0.3, 33.77], [-0.21, 2.45, 33.77], [-9.13, 3.03, 32.72], [-9.13, 5.18, 32.72], [-9.19, 0.3, 30.64], [-9.18, 2.45, 30.65], [-7.34, 3.05, 29.74], [-7.37, 5.19, 29.71], [-0.25, 0.26, 27.31], [-0.3, 2.41, 27.49], [-9.12, 3.04, 26.78], [-8.99, 5.14, 26.46]], "relaxed_positions_A": [[-1.26, 4.95, 6.62], [-0.08, 2.22, 6.62], [-1.13, 1.0, 7.61], [-0.22, 3.73, 7.61], [-10.64, 0.15, 8.6], [-1.41, 2.88, 8.6], [-4.02, 3.52, 8.86], [-2.67, 0.79, 8.86], [-3.93, 5.18, 9.89], [-2.76, 2.45, 9.89], [-2.67, 4.19, 10.86], [-4.03, 1.46, 10.86], [-1.36, 2.12, 11.24], [-10.68, 4.85, 11.24], [-1.34, 3.83, 12.2], [0.0, 1.1, 12.2], [0.0, 2.83, 13.17], [-1.34, 0.1, 13.17], [-4.01, 0.79, 13.56], [-2.68, 3.52, 13.56], [-4.01, 2.52, 14.53], [-2.68, 5.25, 14.53], [-2.68, 1.52, 15.51], [-4.01, 4.25, 15.51], [-1.34, 4.94, 15.89], [0.0, 2.21, 15.89], [-1.34, 1.21, 16.87], [0.0, 3.94, 16.87], [0.0, 0.21, 17.84], [-1.34, 2.94, 17.84], [-4.01, 3.62, 18.23], [-2.68, 0.9, 18.23], [-4.01, 5.35, 19.2], [-2.68, 2.62, 19.2], [-2.73, 4.36, 20.21], [-4.01, 1.58, 20.19], [-1.44, 2.32, 20.59], [-0.11, 5.1, 20.46], [-1.39, 4.12, 21.52], [0.0, 1.32, 21.45], [-10.66, 3.09, 22.23], [-1.14, 0.36, 22.6], [-3.9, 0.84, 23.18], [-2.57, 3.97, 22.99], [-3.77, 2.68, 23.58], [-2.34, 0.25, 24.08], [-2.09, 1.98, 24.58], [-4.52, 3.17, 25.0], [-6.62, 4.95, 6.62], [-5.43, 2.22, 6.62], [-6.48, 1.0, 7.61], [-5.57, 3.73, 7.61], [-5.29, 0.15, 8.6], [-6.76, 2.88, 8.6], [-9.37, 3.52, 8.86], [-8.03, 0.79, 8.86], [-9.29, 5.18, 9.89], [-8.11, 2.45, 9.89], [-8.02, 4.19, 10.86], [-9.38, 1.46, 10.86], [-6.72, 2.12, 11.24], [-5.33, 4.85, 11.24], [-6.69, 3.83, 12.2], [-5.35, 1.1, 12.2], [-5.35, 2.83, 13.17], [-6.69, 0.1, 13.17], [-9.37, 0.79, 13.56], [-8.03, 3.52, 13.56], [-9.37, 2.52, 14.53], [-8.03, 5.25, 14.53], [-8.03, 1.52, 15.51], [-9.37, 4.25, 15.51], [-6.69, 4.94, 15.89], [-5.35, 2.21, 15.89], [-6.69, 1.21, 16.87], [-5.35, 3.94, 16.87], [-5.35, 0.21, 17.84], [-6.69, 2.94, 17.84], [-9.37, 3.62, 18.23], [-8.03, 0.9, 18.23], [-9.37, 5.35, 19.2], [-8.03, 2.62, 19.2], [-8.11, 4.33, 20.31], [-9.39, 1.63, 20.1], [-6.77, 2.27, 20.59], [-5.43, 5.02, 20.49], [-6.65, 4.2, 21.63], [-5.46, 1.35, 21.48], [-5.26, 3.03, 22.38], [-6.55, 0.32, 22.53], [-9.3, 1.06, 22.78], [-7.94, 3.95, 23.41], [-9.36, 2.84, 23.54], [-8.89, 5.44, 24.47], [-9.09, 1.87, 25.07], [-10.25, 4.34, 24.39], [-1.98, 0.49, 49.11], [-1.98, 2.51, 49.39], [-0.19, 3.04, 48.4], [-0.19, 5.18, 48.31], [-3.76, 0.34, 46.2], [-3.76, 2.48, 46.27], [-1.98, 3.04, 45.22], [-1.98, 5.19, 45.21], [-1.98, 0.32, 43.14], [-1.98, 2.47, 43.14], [-0.19, 3.05, 42.09], [-0.19, 5.2, 42.09], [-3.76, 0.32, 40.02], [-3.76, 2.47, 40.02], [-1.98, 3.05, 38.97], [-1.98, 5.2, 38.97], [-1.98, 0.32, 36.9], [-1.98, 2.47, 36.9], [-0.19, 3.05, 35.85], [-0.19, 5.2, 35.85], [-3.76, 0.32, 33.78], [-3.76, 2.47, 33.78], [-1.98, 3.05, 32.74], [-1.98, 5.2, 32.73], [-1.95, 0.3, 30.64], [-1.95, 2.44, 30.7], [-0.24, 3.03, 29.59], [-0.21, 5.19, 29.45], [-3.75, 0.32, 27.45], [-3.68, 2.45, 27.64], [-2.05, 3.06, 26.42], [-2.04, 5.16, 26.07], [-5.55, 0.49, 49.11], [-5.55, 2.51, 49.39], [-3.76, 3.04, 48.4], [-3.76, 5.18, 48.31], [-7.33, 0.34, 46.2], [-7.33, 2.48, 46.27], [-5.55, 3.04, 45.22], [-5.55, 5.19, 45.21], [-5.55, 0.32, 43.14], [-5.55, 2.47, 43.14], [-3.76, 3.05, 42.09], [-3.76, 5.2, 42.09], [-7.33, 0.32, 40.02], [-7.33, 2.47, 40.02], [-5.55, 3.05, 38.97], [-5.55, 5.2, 38.97], [-5.55, 0.32, 36.9], [-5.55, 2.47, 36.9], [-3.76, 3.05, 35.85], [-3.76, 5.2, 35.85], [-7.33, 0.32, 33.78], [-7.33, 2.47, 33.78], [-5.55, 3.05, 32.74], [-5.55, 5.2, 32.73], [-5.51, 0.31, 30.65], [-5.51, 2.46, 30.69], [-3.72, 3.05, 29.67], [-3.72, 5.2, 29.58], [-7.28, 0.35, 27.65], [-7.32, 2.48, 27.7], [-5.54, 3.19, 26.79], [-5.58, 5.27, 26.63], [-9.12, 0.49, 49.11], [-9.11, 2.51, 49.39], [-7.33, 3.04, 48.4], [-7.33, 5.18, 48.31], [-0.19, 0.34, 46.2], [-0.19, 2.48, 46.27], [-9.11, 3.04, 45.22], [-9.12, 5.19, 45.21], [-9.11, 0.32, 43.14], [-9.11, 2.47, 43.14], [-7.33, 3.05, 42.09], [-7.33, 5.2, 42.09], [-0.19, 0.32, 40.02], [-0.19, 2.47, 40.02], [-9.11, 3.05, 38.97], [-9.11, 5.2, 38.97], [-9.11, 0.32, 36.9], [-9.11, 2.47, 36.9], [-7.33, 3.05, 35.85], [-7.33, 5.2, 35.85], [-0.19, 0.32, 33.78], [-0.19, 2.47, 33.78], [-9.11, 3.05, 32.74], [-9.11, 5.2, 32.73], [-9.18, 0.31, 30.65], [-9.17, 2.46, 30.66], [-7.33, 3.07, 29.75], [-7.35, 5.2, 29.72], [-0.25, 0.28, 27.3], [-0.3, 2.43, 27.51], [-9.11, 3.06, 26.81], [-8.97, 5.15, 26.46]], "largest_force_eV_per_A": 0.064}, "notes_on_the_results": {"warnings": ["r²SCAN all but closes InN's gap, so its edges are less sure.", "The joined cell has rearranged, moving an atom of O in TiO₂ by 1.4 Å, and another search could end elsewhere.", "The crystals have begun to react or mix, and the values include that. These atoms have lost at least half of their shortest bonds to their own crystal, and are bonded to the other: 1 O of TiO₂ (from Ti to In)."]}, "run_times": ["structure search with the learned potential PET-MAD and D3 (192 atoms): 687 s on 16 vCPUs (AMD EPYC).", "r²SCAN+rVV10 potentials and edges of a bulk crystal in our DFT code, 2 runs (4 to 6 atoms): 4 to 7 s each on 16 vCPUs (AMD EPYC, Intel Xeon).", "HSE06 band edges of a bulk crystal in our DFT code, 2 runs (4 to 6 atoms): 6 to 8 s each on 16 vCPUs (AMD EPYC).", "r²SCAN+rVV10 relaxation of a slab in our DFT code, 3 runs (96 to 192 atoms): 117 to 769 s each on 16 vCPUs (AMD EPYC, Intel Xeon).", "r²SCAN+rVV10 single point of a slab in our DFT code, 3 runs (96 to 192 atoms): 37 to 155 s each on 16 vCPUs (AMD EPYC, Intel Xeon)."]}